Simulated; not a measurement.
{"material": "Pm-3n Mo₃Ga(100) on Pnma GeS(001)", "family": "metals on semiconductors and insulators", "design": {"substrate": "GeS", "film": "Mo3Ga", "fit": 1}, "method": "One abrupt interface between two stoichiometric slabs in vacuum, at 0 K, with the film strained to the substrate. Indices are on the axes of each space group's standard setting. Each crystal was relaxed beforehand in r²SCAN+rVV10 in VASP. The learned potential PET-MAD ranked its faces and endings, and with D3 chose the arrangement, and but for magnetic metals and some other magnets set the film's thinning and inner displacements and each slab's far face, which DFT holds as they are. r²SCAN+rVV10 in our DFT code (PAW, 480 eV, dipole correction) relaxed up to 6 Å on each side of the interface, and the same atoms of each slab alone, for up to three pairs of endings. The values are those of the pair with the highest work of separation less the cost of its two cuts, which is the potential's less what the bare slabs gain in DFT. Band edges are those of the unstrained bulk crystals in HSE06, plus any spin–orbit shift from r²SCAN in VASP, lined up by the atoms' potentials in each slab's middle, and followed to the interface along any field there.", "check_against_measurements": {"summary": "The barriers were compared with published measurements on 249 pairs, whatever face was measured and with a pair's two barriers related by its measured gap, and were 0.45 eV off for electrons and 0.53 for holes (root mean square), with the largest misses on wide gaps. Their differences between two substrates under one metal beat predicting none, though for electrons only narrowly without the gaps of over 5 eV, but those between two metals on one substrate didn't: they were 0.44 eV off against 0.38, though 70% of those measured at 0.2 eV or more had the right sign. The works were compared with those of 62 pairs, mostly from liquid drops on ceramics or glass and then raised by 28% (the median by which the solid metals' calculated surface energies exceed their liquids' measured surface tensions), and were 0.76 J/m² too high on average, most of all on nitrides, SiC and diamond, and their differences were worse than predicting none (1.04 against 0.54 J/m²). The dipole is unchecked. Where two metals' barriers were calculated to differ by 0.65 eV or more, the measured difference was typically a third of that, so a ranking of metals is the calculation's, and may not hold in real contacts. The 25 electron barriers that were calculated at 0.6 eV or less, with 1.5 eV or more for holes, were 0.5 eV too low on average. About a fifth of the library was added after this comparison: most of its magnets, ordered alloys and semimetals, every crystal of over 24 atoms, and those with Pr, Nd or a noble gas. Eleven electron barriers with those metals, seven of them Cr's, were then 0.77 eV off, or 0.43 without Cr on BN, which was 2.2 eV too low. Three more were stopped unfinished.", "properties": {"electron barrier": {"bar": "missed, with an error in a change of substrate of 0.63 eV, against a bar of 0.40 and 1.31 for predicting no change", "least_change_taken_as_resolved": "0.65 eV"}, "hole barrier": {"bar": "missed, with an error in a change of substrate of 0.80 eV, against a bar of 0.40 and 1.71 for predicting no change", "least_change_taken_as_resolved": "0.8 eV"}}, "failed": {"a barrier's change between two metals on one substrate": "an error of 0.44 eV, against a bar of 0.40 and 0.38 for predicting no change", "work of separation": "an error in a change of 1.04 J/m², against a bar of 0.45 and 0.54 for predicting no change"}}, "known_limit": "Against measurements of liquid metals on crystals with a gap, this method's works of separation did worse than predicting no change. They are those of ideal, clean faces, and can be many times the measured ones, above all on diamond, SiC and nitrides.", "warnings": ["Nothing tests how far the two crystals would react in time, or whether this interface could be grown. Other faces, endings or oxygen contents can give very different values."], "caution": "Some of these results are doubtful; see the notes after them.", "substrate": {"formula": "GeS", "space_group": "Pnma", "lattice_lengths_A": [10.519, 3.602, 4.409], "face": "(001)", "cells_in_the_ending": 1, "outer_planes_before_relaxing": "Ge, S₂ at 1.6 Å, Ge at 2.2 Å", "on_the_relaxed_bare_face": "each element's outermost atom lies at a depth of 0.0 Å for Ge and 1.2 Å for S", "hse06_gap_eV": 1.69, "r2scan_rvv10_gap_without_spin_orbit_coupling_eV": 1.3, "spin_orbit_coupling_included": true, "bare_ionisation_energy_eV": 5.12, "bare_electron_affinity_eV": 3.43}, "film": {"formula": "Mo3Ga", "space_group": "Pm-3n", "lattice_lengths_A": [4.935, 4.935, 4.935], "face": "(100)", "cells_in_the_ending": 1, "outer_planes_before_relaxing": "Mo, Mo₂Ga at 1.2 Å, Mo at 2.5 Å", "on_the_relaxed_bare_face": "each element's outermost atom lies at a depth of 0.0 Å for Mo and 1.0 Å for Ga", "note": "The lattice lengths are the unstrained crystal's, and the bare levels the strained film's.", "bare_work_function_eV": 3.97}, "fit": "3 cells of Mo₃Ga(100) on 2 of GeS(001), with [011] along [010], in 75.8 Å² and 140 atoms; the film is strained by +3.2% and +0.5% in the plane and −0.7% along its normal", "values": {"electron_barrier_eV": 1.13, "hole_barrier_eV": 0.56, "work_of_separation_J_per_m2": 2.51, "shortest_distance_across_A": 2.36, "interface_dipole_eV": -0.59}, "standard_errors": {}, "definitions": {"electron_barrier_eV": "The substrate's conduction edge less the Fermi level.", "hole_barrier_eV": "The Fermi level less the substrate's valence edge.", "work_of_separation_J_per_m2": "The energy to part the interface into two relaxed slabs, with the film still strained.", "shortest_distance_across_A": "The shortest distance between an atom of the substrate and one of the film.", "interface_dipole_eV": "How far joining raises the film's levels against the substrate's, from where a common vacuum level puts them."}, "search": ["the learned potential PET-MAD, with D3's dispersion, relaxed 32 placings of 2 pairs of endings, and has a work of separation of 2.42 J/m² for this one", "GeS ends, before relaxing and in one cell of its face, in Ge, S₂ at 1.6 Å, Ge at 2.2 Å", "Mo₃Ga ends, before relaxing and in one cell of its face, in Mo, Mo₂Ga at 1.2 Å, Mo at 2.5 Å"], "other_endings": ["in the same DFT with Mo₃Ga ending in Mo₂Ga, Mo at 1.2 Å, Mo₂Ga at 2.5 Å, which ranks 0.74 J/m² behind: electron barrier 1.21 eV, hole barrier 0.48 eV, dipole +0.04 eV and work of separation 1.76 J/m², with a bare work function of 4.68 eV for Mo₃Ga and Mo–S nearest across (its joined cell's furthest atom, of S, moved 3.40 Å; less sure, for a rearranged joined cell)"], "bonding": "shortest distance across 2.36 Å (Mo–S, the film's atom first); contacts within 1.17 times their covalent radii and 0.7 Å of both atoms' shortest: Mo–S 11.9 per nm² at 2.36–2.62 Å, Mo–Ge 15.8 per nm² at 2.43–3.18 Å, Ga–Ge 1.3 per nm² at 2.49 Å", "structure": {"cell_A": [[-7.204, 0.0, 0.0], [-3.602, -10.519, 0.0], [0.0, 0.0, 48.0]], "symbols": "Ge S S Ge Ge S S Ge Ge S S Ge Ge S S Ge Ge S S Ge Ge S S Ge Ge S S Ge Ge S S Ge Ge S S Ge Ge S S Ge Ge S S Ge Ge S S Ge Ge S S Ge Ge S S Ge Ge S S Ge Ge S S Ge Ge S S Ge Ge S S Ge Ge S S Ge Ge S S Ge Mo Mo Ga Mo Mo Mo Ga Mo Mo Mo Ga Mo Mo Mo Ga Mo Mo Mo Ga Mo Mo Mo Ga Mo Mo Mo Ga Mo Mo Mo Ga Mo Mo Mo Ga Mo Mo Mo Ga Mo Mo Mo Ga Mo Mo Mo Ga Mo Mo Mo Ga Mo Mo Mo Ga Mo Mo Mo Ga Mo", "substrate_atoms": 80, "positions_from_the_learned_potential_A": [[-4.5, -10.05, 7.06], [-6.3, -9.04, 8.33], [-4.5, -1.59, 8.35], [-6.31, -6.6, 8.82], [-6.3, -1.27, 9.94], [-4.5, -6.89, 10.4], [-6.3, -3.63, 10.52], [-4.5, -9.26, 11.13], [-4.5, -3.94, 12.12], [-6.3, -8.91, 12.71], [-4.5, -1.59, 12.82], [-6.3, -6.56, 13.37], [-6.3, -1.3, 14.42], [-4.5, -6.85, 14.97], [-6.3, -3.66, 15.03], [-4.5, -9.22, 15.58], [-4.5, -3.96, 16.62], [-6.3, -8.92, 17.17], [-4.5, -1.59, 17.23], [-6.3, -6.56, 17.78], [-6.3, -1.3, 18.83], [-4.5, -6.85, 19.38], [-6.3, -3.66, 19.44], [-4.5, -9.22, 19.99], [-4.5, -3.96, 21.03], [-6.3, -8.92, 21.58], [-4.5, -1.59, 21.64], [-6.3, -6.56, 22.19], [-6.3, -1.3, 23.24], [-4.48, -6.82, 23.83], [-6.27, -3.63, 23.81], [-4.5, -9.2, 24.41], [-4.54, -3.98, 25.52], [-6.25, -9.01, 26.03], [-4.34, -1.5, 26.86], [-6.52, -6.91, 27.24], [-5.8, -1.67, 28.72], [-4.31, -6.75, 28.26], [-6.35, -3.99, 28.58], [-3.09, -8.88, 29.03], [-8.1, -10.05, 7.06], [-9.9, -9.04, 8.33], [-0.9, -1.59, 8.35], [-2.7, -6.6, 8.82], [-2.7, -1.27, 9.94], [-8.11, -6.89, 10.4], [-2.7, -3.63, 10.52], [-8.1, -9.26, 11.13], [-8.1, -3.94, 12.12], [-9.9, -8.91, 12.71], [-0.9, -1.59, 12.82], [-2.7, -6.56, 13.37], [-2.7, -1.3, 14.42], [-8.1, -6.85, 14.97], [-2.7, -3.66, 15.03], [-8.1, -9.22, 15.58], [-8.1, -3.96, 16.62], [-9.91, -8.92, 17.17], [-0.9, -1.59, 17.23], [-2.7, -6.56, 17.78], [-2.7, -1.3, 18.83], [-8.1, -6.85, 19.38], [-2.7, -3.66, 19.44], [-8.1, -9.22, 19.99], [-8.1, -3.96, 21.03], [-9.91, -8.92, 21.58], [-0.9, -1.59, 21.64], [-2.7, -6.56, 22.19], [-2.7, -1.3, 23.24], [-8.1, -6.88, 23.79], [-2.8, -3.67, 23.92], [-8.05, -9.25, 24.45], [-8.06, -3.94, 25.4], [-9.89, -9.0, 26.02], [-0.85, -1.67, 25.95], [-2.57, -6.66, 26.51], [-2.13, -1.75, 27.79], [-6.35, -9.6, 29.21], [-2.76, -4.02, 27.87], [-8.51, -5.44, 28.95], [-3.38, -7.07, 40.6], [-5.16, -8.83, 40.6], [-6.08, -6.2, 40.94], [-4.28, -4.44, 39.76], [-5.18, -7.07, 38.44], [-6.97, -5.32, 38.44], [-2.48, -6.19, 38.34], [-4.28, -4.44, 37.24], [-3.38, -7.07, 36.0], [-5.17, -8.83, 36.0], [-6.08, -6.2, 36.0], [-4.28, -4.43, 34.78], [-5.18, -7.07, 33.57], [-6.97, -5.32, 33.59], [-2.51, -6.23, 33.61], [-4.28, -4.44, 32.28], [-3.41, -7.04, 31.12], [-5.12, -8.81, 31.21], [-6.1, -6.22, 31.14], [-4.29, -4.66, 29.75], [-3.38, -0.06, 40.6], [-5.16, -1.81, 40.6], [-9.68, -9.7, 40.94], [-7.88, -7.95, 39.76], [-5.18, -0.05, 38.44], [-3.37, -8.83, 38.44], [-6.08, -9.7, 38.34], [-7.88, -7.95, 37.24], [-3.38, -0.06, 36.0], [-5.17, -1.81, 36.0], [-9.68, -9.7, 36.0], [-7.88, -7.95, 34.79], [-5.17, -0.08, 33.63], [-3.39, -8.83, 33.6], [-6.07, -9.7, 33.57], [-7.88, -7.93, 32.31], [-3.43, -0.1, 31.25], [-5.15, -1.81, 31.21], [-9.63, -9.74, 31.27], [-7.97, -7.89, 29.76], [-6.99, -3.57, 40.6], [-8.77, -5.32, 40.6], [-2.48, -2.69, 40.94], [-0.67, -0.94, 39.76], [-1.58, -3.56, 38.44], [-3.37, -1.81, 38.44], [-6.08, -2.69, 38.34], [-0.68, -0.93, 37.24], [-6.99, -3.56, 36.0], [-8.78, -5.32, 36.0], [-2.48, -2.69, 36.0], [-0.67, -0.94, 34.77], [-1.58, -3.57, 33.57], [-3.38, -1.83, 33.57], [-6.11, -2.71, 33.54], [-0.68, -0.96, 32.25], [-6.93, -3.61, 31.0], [-8.73, -5.3, 31.37], [-2.48, -2.71, 31.08], [-0.8, -0.57, 29.71]], "relaxed_positions_A": [[-4.5, -10.05, 7.06], [-6.3, -9.04, 8.33], [-4.5, -1.59, 8.35], [-6.31, -6.6, 8.82], [-6.3, -1.27, 9.94], [-4.5, -6.89, 10.4], [-6.3, -3.63, 10.52], [-4.5, -9.26, 11.13], [-4.5, -3.94, 12.12], [-6.3, -8.91, 12.71], [-4.5, -1.59, 12.82], [-6.3, -6.56, 13.37], [-6.3, -1.3, 14.42], [-4.5, -6.85, 14.97], [-6.3, -3.66, 15.03], [-4.5, -9.22, 15.58], [-4.5, -3.96, 16.62], [-6.3, -8.92, 17.17], [-4.5, -1.59, 17.23], [-6.3, -6.56, 17.78], [-6.3, -1.3, 18.83], [-4.5, -6.85, 19.38], [-6.3, -3.66, 19.44], [-4.5, -9.22, 19.99], [-4.5, -3.96, 21.03], [-6.3, -8.92, 21.58], [-4.5, -1.59, 21.64], [-6.3, -6.56, 22.19], [-6.3, -1.3, 23.24], [-4.5, -6.83, 23.81], [-6.27, -3.66, 23.77], [-4.55, -9.18, 24.34], [-4.56, -4.08, 25.43], [-6.28, -9.02, 25.98], [-4.31, -1.5, 26.84], [-6.46, -6.91, 27.21], [-5.77, -1.62, 28.64], [-4.24, -6.81, 28.58], [-6.26, -3.96, 28.45], [-2.82, -9.11, 28.75], [-8.1, -10.05, 7.06], [-9.9, -9.04, 8.33], [-0.9, -1.59, 8.35], [-2.7, -6.6, 8.82], [-2.7, -1.27, 9.94], [-8.11, -6.89, 10.4], [-2.7, -3.63, 10.52], [-8.1, -9.26, 11.13], [-8.1, -3.94, 12.12], [-9.9, -8.91, 12.71], [-0.9, -1.59, 12.82], [-2.7, -6.56, 13.37], [-2.7, -1.3, 14.42], [-8.1, -6.85, 14.97], [-2.7, -3.66, 15.03], [-8.1, -9.22, 15.58], [-8.1, -3.96, 16.62], [-9.91, -8.92, 17.17], [-0.9, -1.59, 17.23], [-2.7, -6.56, 17.78], [-2.7, -1.3, 18.83], [-8.1, -6.85, 19.38], [-2.7, -3.66, 19.44], [-8.1, -9.22, 19.99], [-8.1, -3.96, 21.03], [-9.91, -8.92, 21.58], [-0.9, -1.59, 21.64], [-2.7, -6.56, 22.19], [-2.7, -1.3, 23.24], [-8.11, -6.87, 23.78], [-2.8, -3.7, 23.86], [-8.06, -9.23, 24.37], [-8.09, -3.99, 25.36], [-9.92, -9.13, 25.9], [-0.83, -1.7, 25.86], [-2.23, -7.05, 27.04], [-2.09, -1.76, 27.72], [-6.29, -9.53, 29.12], [-2.65, -4.05, 27.82], [-8.2, -5.23, 28.91], [-3.4, -6.97, 40.52], [-5.18, -8.73, 40.52], [-6.09, -6.1, 40.86], [-4.29, -4.34, 39.68], [-5.2, -6.97, 38.36], [-6.99, -5.22, 38.36], [-2.49, -6.09, 38.26], [-4.29, -4.34, 37.16], [-3.4, -6.97, 35.92], [-5.19, -8.73, 35.92], [-6.09, -6.1, 35.92], [-4.31, -4.32, 34.69], [-5.19, -6.97, 33.47], [-7.01, -5.22, 33.5], [-2.54, -6.13, 33.53], [-4.28, -4.34, 32.22], [-3.41, -6.91, 30.97], [-5.17, -8.68, 31.1], [-6.13, -6.11, 31.05], [-4.26, -4.57, 29.75], [-3.4, 0.04, 40.52], [-5.18, -1.71, 40.52], [-9.69, -9.6, 40.86], [-7.89, -7.85, 39.68], [-5.2, 0.04, 38.36], [-3.39, -8.73, 38.36], [-6.09, -9.6, 38.26], [-7.9, -7.85, 37.16], [-3.4, 0.04, 35.92], [-5.19, -1.71, 35.92], [-9.7, -9.6, 35.92], [-7.89, -7.85, 34.67], [-5.2, 0.02, 33.52], [-3.4, -8.73, 33.49], [-6.1, -9.61, 33.48], [-7.89, -7.84, 32.21], [-3.46, -0.0, 31.12], [-5.16, -1.7, 31.14], [-9.68, -9.6, 31.17], [-7.95, -7.81, 29.53], [-7.0, -3.47, 40.52], [-8.78, -5.22, 40.52], [-2.49, -2.59, 40.86], [-0.69, -0.84, 39.68], [-1.6, -3.46, 38.36], [-3.39, -1.72, 38.36], [-6.09, -2.59, 38.26], [-0.69, -0.84, 37.16], [-7.0, -3.46, 35.92], [-8.79, -5.22, 35.92], [-2.49, -2.59, 35.92], [-0.7, -0.83, 34.67], [-1.59, -3.46, 33.47], [-3.41, -1.74, 33.49], [-6.14, -2.61, 33.48], [-0.72, -0.84, 32.16], [-6.94, -3.48, 30.94], [-8.76, -5.19, 31.28], [-2.49, -2.6, 30.95], [-0.76, -0.51, 29.61]], "largest_force_eV_per_A": 0.063}, "notes_on_the_results": {"warnings": ["The joined cell has rearranged, moving an atom of Ge in GeS by 5.5 Å, and another search could end elsewhere.", "The crystals have begun to react or mix, and the values include that. These atoms have lost at least half of their shortest bonds to their own crystal, and are bonded to the other: 1 S of GeS (from Ge to Mo)."]}, "run_times": ["structure search with the learned potential PET-MAD and D3 (140 atoms): 495 s on 16 vCPUs (AMD EPYC).", "r²SCAN+rVV10 potentials and edges of a bulk crystal in our DFT code (8 atoms): 6 s on 16 vCPUs (Intel Xeon).", "HSE06 band edges of a bulk crystal in our DFT code (8 atoms): 6 s on 16 vCPUs (AMD EPYC).", "r²SCAN+rVV10 relaxation of a slab in our DFT code, 5 runs (60 to 140 atoms): 81 to 1,351 s each on 16 vCPUs (AMD EPYC, Intel Xeon).", "r²SCAN+rVV10 single point of a slab in our DFT code, 2 runs (140 atoms): 313 to 462 s each on 60 vCPUs (Intel Xeon).", "r²SCAN+rVV10 single point of a slab in our DFT code, 3 runs (60 to 80 atoms): 76 to 124 s each on 16 vCPUs (AMD EPYC, Intel Xeon)."]}